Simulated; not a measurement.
{"material": "amorphous Mg₅₃Si₄₇ oxynitride with 11% N", "family": "silicate, aluminate and oxynitride glasses", "design": {"Al": 0, "Mg": 53, "Sr": 0, "La": 0, "Y": 0, "Sc": 0, "Ta": 0, "Ti": 0, "nitrogen": 11}, "nominal_atomic_percent": {"Mg": 22.14, "Si": 19.64, "O": 51.81, "N": 6.4}, "method": "One small cell of this glass, which a learned potential quenched from the melt. r²SCAN in the DFT code relaxed the atoms without spin, in a cell whose volume the potential had set, and HSE06 was run on the result. A gap lies between a cell's highest filled and lowest empty levels at Γ, so tail and defect states count. The formation energy is from the elements' crystals and O₂ and N₂ molecules, with no correction. The quench is many orders of magnitude faster than any real melt's, and the glass has no hydrogen or pores, so a deposited film may be denser or lighter. This composition may crystallise, unmix or lose nitrogen when it is really melted.", "check_against_measurements": "None of these values has been checked against measurements.", "atoms_in_the_cell": {"Mg": 17, "N": 4, "O": 41, "Si": 15}, "shows_crystalline_order": false, "formation_energy_ev_per_atom": -2.713, "r2scan_gap_ev": 3.419, "hse06_gap_ev": 4.417, "relaxation": {"converged": true, "steps": 6, "energy_change_ev": -0.099, "largest_force_left_ev_per_angstrom": 0.032}, "structure_from_the_learned_potential": {"cubic_cell_side_angstrom": 9.797, "positions_angstrom": {"Mg": [[6.354, 5.017, 7.065], [1.684, 3.313, 4.143], [7.339, 2.03, 6.493], [1.466, 6.728, 6.828], [8.86, 3.852, 2.188], [3.664, 5.528, 5.102], [4.647, 2.616, 8.644], [1.449, 1.733, 1.482], [5.781, 7.239, 2.686], [8.758, 6.605, 4.744], [1.627, 8.772, 3.454], [3.705, 1.088, 3.41], [2.501, 7.288, 0.39], [4.485, 7.645, 8.145], [1.987, 0.39, 8.231], [8.405, 6.574, 1.399], [9.469, 1.561, 4.576]], "N": [[5.21, 2.012, 4.205], [2.404, 5.041, 3.361], [7.065, 0.585, 2.62], [0.691, 3.83, 8.15]], "O": [[2.529, 4.899, 6.615], [8.541, 9.085, 8.417], [8.251, 8.205, 6.035], [1.297, 6.381, 8.97], [5.045, 4.302, 5.746], [7.799, 2.523, 4.575], [0.589, 3.159, 5.828], [6.499, 6.058, 1.182], [5.624, 8.721, 5.691], [9.441, 5.587, 3.085], [8.717, 8.817, 1.135], [6.263, 7.06, 7.647], [1.962, 4.196, 0.7], [4.174, 6.468, 9.639], [0.644, 0.715, 9.739], [1.49, 7.299, 2.044], [2.855, 0.245, 1.775], [8.912, 0.883, 6.364], [7.907, 3.768, 7.09], [0.965, 8.855, 7.075], [9.539, 5.708, 6.349], [1.085, 7.146, 4.567], [7.815, 1.296, 0.056], [7.722, 7.713, 3.128], [5.416, 2.041, 6.935], [2.764, 2.274, 8.049], [4.462, 4.539, 1.542], [6.869, 6.247, 5.307], [3.471, 9.134, 9.195], [2.908, 2.655, 2.531], [9.238, 4.959, 0.537], [3.439, 7.483, 6.466], [2.996, 2.619, 5.575], [5.576, 4.337, 8.933], [0.295, 2.517, 2.9], [5.163, 1.253, 0.512], [5.063, 8.621, 1.538], [4.378, 7.083, 4.061], [9.617, 9.64, 3.517], [6.889, 2.911, 2.025], [3.174, 9.403, 4.545]], "Si": [[8.276, 9.177, 2.721], [6.719, 7.575, 6.184], [9.433, 4.198, 6.857], [4.14, 9.664, 0.826], [9.2, 9.214, 6.929], [4.108, 8.24, 5.168], [0.815, 4.894, 9.457], [4.677, 2.729, 5.622], [2.978, 4.188, 2.013], [5.265, 5.375, 0.36], [6.696, 2.045, 3.541], [8.957, 0.11, 9.719], [1.191, 6.201, 3.234], [2.035, 3.384, 7.01], [6.693, 1.468, 1.192]]}}, "structure_relaxed_by_dft": {"cubic_cell_side_angstrom": 9.797, "positions_angstrom": {"Mg": [[6.377, 5.024, 7.051], [1.708, 3.305, 4.155], [7.321, 2.044, 6.465], [1.458, 6.702, 6.822], [8.881, 3.841, 2.211], [3.677, 5.512, 5.109], [4.66, 2.645, 8.616], [1.474, 1.778, 1.442], [5.781, 7.252, 2.678], [8.759, 6.564, 4.773], [1.578, 8.725, 3.519], [3.726, 1.075, 3.378], [2.469, 7.268, 0.416], [4.481, 7.639, 8.137], [1.991, 0.415, 8.208], [8.399, 6.574, 1.402], [9.451, 1.573, 4.568]], "N": [[5.219, 1.988, 4.214], [2.404, 5.034, 3.385], [7.096, 0.6, 2.618], [0.688, 3.821, 8.174]], "O": [[2.516, 4.898, 6.609], [8.532, 9.087, 8.422], [8.248, 8.194, 6.046], [1.289, 6.377, 8.976], [5.044, 4.282, 5.774], [7.81, 2.581, 4.537], [0.601, 3.149, 5.857], [6.49, 6.081, 1.172], [5.628, 8.714, 5.647], [9.437, 5.555, 3.115], [8.746, 8.844, 1.147], [6.245, 7.062, 7.625], [1.948, 4.215, 0.733], [4.162, 6.489, 9.657], [0.654, 0.729, 9.715], [1.468, 7.291, 2.08], [2.87, 0.282, 1.716], [8.876, 0.881, 6.353], [7.895, 3.752, 7.094], [0.951, 8.88, 7.06], [9.525, 5.692, 6.386], [1.069, 7.113, 4.595], [7.842, 1.316, 0.053], [7.735, 7.702, 3.109], [5.41, 2.007, 6.93], [2.774, 2.279, 8.042], [4.464, 4.552, 1.545], [6.873, 6.235, 5.303], [3.496, 9.159, 9.159], [2.925, 2.658, 2.533], [9.237, 4.968, 0.559], [3.444, 7.484, 6.448], [3.002, 2.604, 5.57], [5.578, 4.362, 8.933], [0.329, 2.497, 2.907], [5.185, 1.271, 0.491], [5.063, 8.647, 1.54], [4.371, 7.074, 4.042], [9.593, 9.622, 3.572], [6.872, 2.916, 2.013], [3.167, 9.392, 4.514]], "Si": [[8.283, 9.171, 2.729], [6.71, 7.569, 6.166], [9.424, 4.179, 6.895], [4.154, 9.672, 0.791], [9.178, 9.215, 6.929], [4.11, 8.23, 5.146], [0.809, 4.892, 9.474], [4.674, 2.716, 5.628], [2.981, 4.194, 2.028], [5.255, 5.388, 0.359], [6.695, 2.062, 3.535], [8.967, 0.117, 9.717], [1.178, 6.176, 3.257], [2.022, 3.391, 7.013], [6.713, 1.469, 1.186]]}}, "run_times": ["a learned potential's quench at 7 K/ps in LAMMPS, 4 melts to a run, 4 runs (402 atoms): 3,994 to 4,113 s each on 4 vCPUs (AMD EPYC).", "a learned potential's quench of 6 small cells in LAMMPS (81 atoms): 332 s on 4 vCPUs (AMD EPYC).", "r²SCAN relaxation, 6 runs (77 to 81 atoms): 27 to 73 s each on 16 vCPUs (AMD EPYC, Intel Xeon).", "r²SCAN single point, 6 runs (77 to 81 atoms): 6 to 9 s each on 16 vCPUs (AMD EPYC, Intel Xeon).", "HSE06 single point, 6 runs (77 to 81 atoms): 14 to 50 s each on 16 vCPUs (AMD EPYC, Intel Xeon)."]}